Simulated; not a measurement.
{"series": "Fe clusters on Pt(111)", "what_changes": "the number of atoms", "about": "These values are gathered from the members' own records, and the series may have further members that aren't given here. A pair of members is compared in the methods that have both. The methods disagree on it if two put it in opposite orders, each by more than any stated margin, and it's otherwise too close to tell if one is within that margin. Signs are counted likewise. A percentage is null where the mean size is within the margin. Agreement between methods doesn't show that they're right.", "quantities": [{"quantity": "binding of the last atom, against a lone adatom, in eV", "methods_and_checks": ["Slab DFT in our DFT code, on the lowest flat and heaped clusters that a search with learned potentials and DFT found. Each semilocal method relaxed those, and any hybrid's or VASP's values are single points. A positive binding is a gain. One that breaks or much stretches a bond of the slab counts as reacted, and is used only where no other was found, or where most clusters react. A cluster is heaped if an atom sits on top of others, or stands over 1.2 Å above one and clearly further from the slab, so an upright one counts. Any other is called flat, and can be tilted, puckered or even three-dimensional. Either may be a saddle. This method missed our own marks against measurements. In r²SCAN+rVV10, dimers' binding on metals had a median error of 47% (0.09 eV; always guessing the measured median gives 34%), too strong in 6 of 14, with the right sign in 10 of 11 changes over 0.1 eV. Lone atoms' binding, nearly all on metals, had a median error of 26% (0.53 eV; always guessing the measured median gives 15%), too strong in 21 of 26, with the right sign in 48 of 62 changes over 0.1 eV. Whether the flat cluster of six is the lower gave the observed wetting in 50 of 59 pairs, and wrongly said 'wets' in 9 and 'does not wet' in 0, while guessing that metals alone are wetted gets 50. No nitride, silica or passivated face was among these. The search can miss a form's lowest cluster, and the slab, its mesh or a sheet's cell can be too small. A search of twice the effort from another seed, on 25 random pairs whose surface mostly stays intact, ended over 0.1 eV lower for 8 of 129 structures and as much higher for 1 (by at most 1.2 eV, or 11% of that one's binding against free atoms). It found 6 forms that the first hadn't, and missed 3. With a denser mesh (and a metal one layer thicker) or a wider sheet, the binding per atom of 12 clusters of four against free atoms moved by at most 0.09 eV (2%). Heaped less flat moved by at most 0.11 eV (10% of its mean size), but for one case whose new search missed the lowest heap, by 2.0 eV."], "members": [{"member": "2 atoms", "note": "Its own record lists doubts.", "r²SCAN+rVV10": -0.13, "RPBE": -0.15}, {"member": "3 atoms", "note": "Its own record lists doubts.", "r²SCAN+rVV10": 0.03, "RPBE": 0.05}, {"member": "4 atoms", "note": "Its own record lists doubts.", "r²SCAN+rVV10": -0.08, "RPBE": 0.04}, {"member": "5 atoms", "note": "Its own record lists doubts.", "r²SCAN+rVV10": 0.05, "RPBE": 0.04}, {"member": "6 atoms", "note": "Its own record lists doubts.", "r²SCAN+rVV10": 0.03, "RPBE": 0.05}], "agreement": {"margin": 0.05, "RPBE against r²SCAN+rVV10": {"on_each_member's_sign": {"agree": 1, "disagree": 0, "too_close_to_tell": 4}, "on_each_pair's_order": {"agree": 3, "disagree": 0, "too_close_to_tell": 7}, "mean_difference": 0.026, "mean_absolute_difference_as_percent_of_the_mean_size": 59.4, "mean_absolute_difference_in_changes_between_members_as_percent_of_their_mean_size": 66.0}}}, {"quantity": "energy per atom over the bulk metal, in eV", "methods_and_checks": ["Slab DFT in our DFT code, on the lowest flat and heaped clusters that a search with learned potentials and DFT found. Each semilocal method relaxed those, and any hybrid's or VASP's values are single points. A positive binding is a gain. One that breaks or much stretches a bond of the slab counts as reacted, and is used only where no other was found, or where most clusters react. A cluster is heaped if an atom sits on top of others, or stands over 1.2 Å above one and clearly further from the slab, so an upright one counts. Any other is called flat, and can be tilted, puckered or even three-dimensional. Either may be a saddle. This method missed our own marks against measurements. In r²SCAN+rVV10, dimers' binding on metals had a median error of 47% (0.09 eV; always guessing the measured median gives 34%), too strong in 6 of 14, with the right sign in 10 of 11 changes over 0.1 eV. Lone atoms' binding, nearly all on metals, had a median error of 26% (0.53 eV; always guessing the measured median gives 15%), too strong in 21 of 26, with the right sign in 48 of 62 changes over 0.1 eV. Whether the flat cluster of six is the lower gave the observed wetting in 50 of 59 pairs, and wrongly said 'wets' in 9 and 'does not wet' in 0, while guessing that metals alone are wetted gets 50. No nitride, silica or passivated face was among these. The search can miss a form's lowest cluster, and the slab, its mesh or a sheet's cell can be too small. A search of twice the effort from another seed, on 25 random pairs whose surface mostly stays intact, ended over 0.1 eV lower for 8 of 129 structures and as much higher for 1 (by at most 1.2 eV, or 11% of that one's binding against free atoms). It found 6 forms that the first hadn't, and missed 3. With a denser mesh (and a metal one layer thicker) or a wider sheet, the binding per atom of 12 clusters of four against free atoms moved by at most 0.09 eV (2%). Heaped less flat moved by at most 0.11 eV (10% of its mean size), but for one case whose new search missed the lowest heap, by 2.0 eV."], "members": [{"member": "2 atoms", "note": "Its own record lists doubts.", "r²SCAN+rVV10": 0.27, "RPBE": 0.45}, {"member": "3 atoms", "note": "Its own record lists doubts.", "r²SCAN+rVV10": 0.24, "RPBE": 0.41}, {"member": "4 atoms", "note": "Its own record lists doubts.", "r²SCAN+rVV10": 0.25, "RPBE": 0.39}, {"member": "5 atoms", "note": "Its own record lists doubts.", "r²SCAN+rVV10": 0.23, "RPBE": 0.38}, {"member": "6 atoms", "note": "Its own record lists doubts.", "r²SCAN+rVV10": 0.22, "RPBE": 0.37}], "agreement": {"margin": 0.04, "RPBE against r²SCAN+rVV10": {"on_each_member's_sign": {"agree": 5, "disagree": 0}, "on_each_pair's_order": {"agree": 1, "disagree": 0, "too_close_to_tell": 9}, "mean_difference": 0.158, "mean_absolute_difference_as_percent_of_the_mean_size": 65.3, "mean_absolute_difference_in_changes_between_members_as_percent_of_their_mean_size": null}}}, {"quantity": "heaped less flat, for the whole cluster (positive if flat is lower), in eV", "methods_and_checks": ["Slab DFT in our DFT code, on the lowest flat and heaped clusters that a search with learned potentials and DFT found. Each semilocal method relaxed those, and any hybrid's or VASP's values are single points. A positive binding is a gain. One that breaks or much stretches a bond of the slab counts as reacted, and is used only where no other was found, or where most clusters react. A cluster is heaped if an atom sits on top of others, or stands over 1.2 Å above one and clearly further from the slab, so an upright one counts. Any other is called flat, and can be tilted, puckered or even three-dimensional. Either may be a saddle. This method missed our own marks against measurements. In r²SCAN+rVV10, dimers' binding on metals had a median error of 47% (0.09 eV; always guessing the measured median gives 34%), too strong in 6 of 14, with the right sign in 10 of 11 changes over 0.1 eV. Lone atoms' binding, nearly all on metals, had a median error of 26% (0.53 eV; always guessing the measured median gives 15%), too strong in 21 of 26, with the right sign in 48 of 62 changes over 0.1 eV. Whether the flat cluster of six is the lower gave the observed wetting in 50 of 59 pairs, and wrongly said 'wets' in 9 and 'does not wet' in 0, while guessing that metals alone are wetted gets 50. No nitride, silica or passivated face was among these. The search can miss a form's lowest cluster, and the slab, its mesh or a sheet's cell can be too small. A search of twice the effort from another seed, on 25 random pairs whose surface mostly stays intact, ended over 0.1 eV lower for 8 of 129 structures and as much higher for 1 (by at most 1.2 eV, or 11% of that one's binding against free atoms). It found 6 forms that the first hadn't, and missed 3. With a denser mesh (and a metal one layer thicker) or a wider sheet, the binding per atom of 12 clusters of four against free atoms moved by at most 0.09 eV (2%). Heaped less flat moved by at most 0.11 eV (10% of its mean size), but for one case whose new search missed the lowest heap, by 2.0 eV."], "members": [{"member": "4 atoms", "note": "Its own record lists doubts.", "r²SCAN+rVV10": 1.14, "RPBE": 0.63}, {"member": "5 atoms", "note": "Its own record lists doubts.", "r²SCAN+rVV10": 0.87, "RPBE": 0.6}, {"member": "6 atoms", "note": "Its own record lists doubts.", "r²SCAN+rVV10": 0.91, "RPBE": 0.64}], "agreement": {"margin": 0.05, "RPBE against r²SCAN+rVV10": {"on_each_member's_sign": {"agree": 3, "disagree": 0}, "on_each_pair's_order": {"agree": 0, "disagree": 0, "too_close_to_tell": 3}, "mean_difference": -0.35, "mean_absolute_difference_as_percent_of_the_mean_size": 36.0, "mean_absolute_difference_in_changes_between_members_as_percent_of_their_mean_size": 88.9}}}]}